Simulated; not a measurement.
{"series": "Adsorption of Cl2 on H-ended (100) faces", "what_changes": "the semiconductor", "about": "These values are gathered from the members' own records, and the series may have further members that aren't given here. A pair of members is compared in the methods that have both. The methods disagree on it if two put it in opposite orders, each by more than any stated margin, and it's otherwise too close to tell if one is within that margin. Signs are counted likewise. A percentage is null where the mean size is within the margin. Agreement between methods doesn't show that they're right.", "quantities": [{"quantity": "adsorption energy, in eV", "methods_and_checks": ["Plane-wave PAW DFT, with one adsorbate in a periodic slab's cell. A learned potential proposed the poses, r²SCAN+rVV10 relaxed the best, and the other functionals took its lowest structure, which they relaxed again on metals and left as it was elsewhere, so another form may be lower in them. Each value is for the lowest structure found in which the adsorbate stays whole, counted from the clean slab and the free adsorbate, and is negative for binding. A member that reacted in every start, or in effect in its lowest structure, is missing. Reactions weren't searched for and no barrier was calculated, so a member with no remark on a lower product may be only metastable too. Members can also differ in their cell, as each one's coverage shows, and unlike surfaces in their slab's thickness and in how fully they're ended."], "members": [{"member": "Si(100)-(2×1), with one H on each dimer atom", "note": "0.8 per nm²; no bond to the surface; the search also met a lower product of a reaction, at -3.66 eV in r²SCAN+rVV10; its class is unchecked against measurements", "r²SCAN+rVV10": -0.26, "rev-vdW-DF2": -0.29, "RPBE-D3": -0.24, "HSE06-D3": -0.29, "ωB97M-V": -0.18}, {"member": "Si₀.₅Ge₀.₅(100)-(2×1), with one H on each dimer atom", "note": "0.8 per nm²; Cl partly bonded to the surface's H at 2.02 Å; the search also met a lower product of a reaction, at -3.45 eV in r²SCAN+rVV10; its class is unchecked against measurements", "r²SCAN+rVV10": -0.3, "rev-vdW-DF2": -0.33, "RPBE-D3": -0.27, "HSE06-D3": -0.3, "ωB97M-V": -0.12}, {"member": "Ge(100)-(2×1), with one H on each dimer atom", "note": "0.8 per nm²; Cl partly bonded to the surface's H at 1.96 Å; the search also met a lower product of a reaction, at -3.14 eV in r²SCAN+rVV10; its class is unchecked against measurements", "r²SCAN+rVV10": -0.31, "rev-vdW-DF2": -0.34, "RPBE-D3": -0.29, "HSE06-D3": -0.3, "ωB97M-V": -0.08}], "agreement": {"margin": 0.05, "all methods": {"on_each_member's_sign": {"agree": 3, "disagree": 0}, "on_each_pair's_order": {"agree": 0, "disagree": 0, "too_close_to_tell": 3}}, "rev-vdW-DF2 against r²SCAN+rVV10": {"on_each_member's_sign": {"agree": 3, "disagree": 0}, "on_each_pair's_order": {"agree": 0, "disagree": 0, "too_close_to_tell": 3}, "mean_difference": -0.03, "mean_absolute_difference_as_percent_of_the_mean_size": 10.3, "mean_absolute_difference_in_changes_between_members_as_percent_of_their_mean_size": null}, "RPBE-D3 against r²SCAN+rVV10": {"on_each_member's_sign": {"agree": 3, "disagree": 0}, "on_each_pair's_order": {"agree": 0, "disagree": 0, "too_close_to_tell": 3}, "mean_difference": 0.0233, "mean_absolute_difference_as_percent_of_the_mean_size": 8.0, "mean_absolute_difference_in_changes_between_members_as_percent_of_their_mean_size": null}, "HSE06-D3 against r²SCAN+rVV10": {"on_each_member's_sign": {"agree": 3, "disagree": 0}, "on_each_pair's_order": {"agree": 0, "disagree": 0, "too_close_to_tell": 3}, "mean_difference": -0.00667, "mean_absolute_difference_as_percent_of_the_mean_size": 4.6, "mean_absolute_difference_in_changes_between_members_as_percent_of_their_mean_size": null}, "ωB97M-V against r²SCAN+rVV10": {"on_each_member's_sign": {"agree": 3, "disagree": 0}, "on_each_pair's_order": {"agree": 0, "disagree": 0, "too_close_to_tell": 3}, "mean_difference": 0.163, "mean_absolute_difference_as_percent_of_the_mean_size": 56.3, "mean_absolute_difference_in_changes_between_members_as_percent_of_their_mean_size": null}}}]}